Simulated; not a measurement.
{"material": "amorphous Mg₆₄Si₃₆ oxynitride with 8% N", "family": "silicate, aluminate and oxynitride glasses", "design": {"Al": 0, "Mg": 64, "Sr": 0, "La": 0, "Y": 0, "Sc": 0, "Ta": 0, "Ti": 0, "nitrogen": 8}, "nominal_atomic_percent": {"Mg": 27.73, "Si": 15.6, "O": 52.13, "N": 4.53}, "method": "One small cell of this glass, which a learned potential quenched from the melt. r²SCAN in the DFT code relaxed the atoms without spin, in a cell whose volume the potential had set, and HSE06 was run on the result. A gap lies between a cell's highest filled and lowest empty levels at Γ, so tail and defect states count. The formation energy is from the elements' crystals and O₂ and N₂ molecules, with no correction. The quench is many orders of magnitude faster than any real melt's, and the glass has no hydrogen or pores, so a deposited film may be denser or lighter. This composition may crystallise, unmix or lose nitrogen when it is really melted.", "check_against_measurements": "None of these values has been checked against measurements.", "atoms_in_the_cell": {"Mg": 23, "N": 4, "O": 43, "Si": 13}, "shows_crystalline_order": false, "formation_energy_ev_per_atom": -2.734, "r2scan_gap_ev": 3.293, "hse06_gap_ev": 4.197, "relaxation": {"converged": true, "steps": 5, "energy_change_ev": -0.079, "largest_force_left_ev_per_angstrom": 0.052}, "structure_from_the_learned_potential": {"cubic_cell_side_angstrom": 9.957, "positions_angstrom": {"Mg": [[8.379, 1.6, 6.59], [1.085, 5.166, 2.658], [8.735, 0.229, 0.843], [5.693, 3.503, 6.625], [0.219, 5.778, 9.612], [6.03, 8.098, 1.063], [8.294, 4.973, 7.043], [6.435, 9.06, 5.465], [6.819, 9.287, 8.507], [2.864, 0.052, 0.83], [6.346, 4.33, 1.726], [9.688, 8.826, 6.536], [3.495, 2.97, 2.996], [3.47, 4.629, 8.763], [9.465, 2.784, 1.714], [6.187, 5.996, 5.133], [3.553, 8.295, 3.461], [3.095, 7.117, 0.188], [1.316, 0.822, 3.507], [3.337, 8.645, 6.965], [5.736, 1.617, 0.778], [1.177, 3.523, 5.675], [6.336, 2.063, 3.952]], "N": [[0.638, 9.324, 0.63], [1.986, 2.261, 9.07], [2.214, 1.788, 1.899], [9.118, 1.997, 9.563]], "O": [[3.391, 4.018, 0.659], [9.297, 1.04, 2.572], [2.538, 8.6, 8.932], [2.787, 4.799, 3.513], [0.826, 4.039, 1.017], [9.155, 5.838, 3.371], [0.236, 3.681, 3.951], [7.689, 4.632, 5.156], [1.207, 6.752, 1.352], [7.789, 9.682, 6.87], [6.7, 7.483, 9.24], [9.878, 7.628, 8.503], [5.319, 8.199, 7.188], [5.281, 1.779, 5.578], [4.284, 0.975, 9.58], [7.402, 3.007, 7.557], [6.707, 3.227, 0.148], [4.429, 6.283, 8.928], [6.844, 9.919, 0.453], [8.141, 2.1, 4.76], [4.938, 4.423, 5.015], [6.823, 6.496, 2.163], [9.757, 0.034, 4.887], [1.845, 5.727, 8.478], [3.974, 9.537, 4.975], [0.193, 2.439, 7.008], [5.338, 2.659, 2.446], [4.241, 3.107, 7.857], [8.657, 4.71, 9.012], [4.06, 8.349, 1.493], [6.355, 5.726, 7.135], [0.556, 0.145, 8.019], [2.637, 5.176, 6.096], [7.947, 3.694, 2.621], [1.668, 8.802, 3.048], [4.244, 6.826, 4.585], [0.163, 5.336, 6.437], [1.637, 7.667, 6.426], [7.059, 0.095, 3.801], [3.33, 0.781, 7.104], [7.375, 7.466, 4.554], [9.018, 8.129, 2.384], [2.642, 1.986, 4.8]], "Si": [[3.514, 1.783, 8.418], [0.908, 8.804, 9.021], [7.977, 3.227, 9.103], [8.678, 4.299, 3.943], [3.631, 5.344, 4.77], [5.711, 6.861, 8.126], [0.464, 1.775, 8.459], [2.121, 2.995, 0.735], [8.565, 0.699, 3.999], [0.668, 8.226, 1.902], [8.032, 7.031, 3.129], [1.474, 6.124, 6.919], [3.814, 1.102, 5.533]]}}, "structure_relaxed_by_dft": {"cubic_cell_side_angstrom": 9.957, "positions_angstrom": {"Mg": [[8.385, 1.611, 6.583], [1.069, 5.164, 2.659], [8.738, 0.241, 0.831], [5.695, 3.472, 6.607], [0.224, 5.755, 9.617], [6.051, 8.114, 1.082], [8.274, 4.985, 7.036], [6.458, 9.053, 5.486], [6.813, 9.314, 8.516], [2.859, 0.074, 0.815], [6.359, 4.313, 1.725], [9.697, 8.836, 6.537], [3.507, 2.963, 3.02], [3.468, 4.647, 8.745], [9.494, 2.76, 1.682], [6.174, 5.982, 5.132], [3.538, 8.276, 3.469], [3.108, 7.131, 0.214], [1.308, 0.824, 3.484], [3.327, 8.642, 6.996], [5.745, 1.624, 0.772], [1.176, 3.531, 5.68], [6.338, 2.043, 3.95]], "N": [[0.638, 9.328, 0.646], [1.988, 2.274, 9.075], [2.218, 1.823, 1.903], [9.11, 2.012, 9.55]], "O": [[3.393, 4.046, 0.639], [9.276, 1.036, 2.574], [2.522, 8.597, 8.945], [2.799, 4.807, 3.483], [0.821, 4.059, 0.998], [9.155, 5.798, 3.381], [0.253, 3.659, 3.953], [7.668, 4.615, 5.141], [1.208, 6.758, 1.353], [7.792, 9.697, 6.88], [6.691, 7.501, 9.245], [9.87, 7.637, 8.498], [5.319, 8.219, 7.19], [5.3, 1.736, 5.587], [4.293, 0.985, 9.571], [7.407, 3.026, 7.54], [6.705, 3.23, 0.133], [4.423, 6.309, 8.922], [6.849, 9.923, 0.475], [8.157, 2.122, 4.736], [4.919, 4.394, 5.011], [6.818, 6.496, 2.19], [9.753, 0.049, 4.893], [1.833, 5.719, 8.461], [3.95, 9.534, 4.97], [0.202, 2.436, 6.999], [5.341, 2.654, 2.449], [4.248, 3.123, 7.856], [8.651, 4.723, 8.997], [4.073, 8.361, 1.515], [6.348, 5.752, 7.133], [0.545, 0.139, 8.024], [2.617, 5.147, 6.078], [7.971, 3.669, 2.596], [1.651, 8.788, 3.067], [4.257, 6.803, 4.585], [0.138, 5.352, 6.427], [1.658, 7.654, 6.417], [7.063, 0.091, 3.826], [3.321, 0.786, 7.109], [7.389, 7.446, 4.586], [9.008, 8.111, 2.406], [2.677, 1.99, 4.788]], "Si": [[3.516, 1.8, 8.42], [0.892, 8.804, 9.034], [7.971, 3.243, 9.089], [8.678, 4.231, 3.947], [3.624, 5.328, 4.761], [5.711, 6.881, 8.129], [0.474, 1.78, 8.458], [2.129, 3.025, 0.731], [8.563, 0.7, 4.002], [0.654, 8.224, 1.914], [8.043, 6.999, 3.16], [1.465, 6.117, 6.906], [3.818, 1.092, 5.537]]}}, "run_times": ["a learned potential's quench at 7 K/ps in LAMMPS, 4 melts to a run, 4 runs (397 to 399 atoms): 4,860 to 4,903 s each on 4 vCPUs (AMD EPYC).", "a learned potential's quench of 6 small cells in LAMMPS (81 atoms): 296 s on 4 vCPUs (AMD EPYC).", "r²SCAN relaxation, 6 runs (81 to 83 atoms): 15 to 37 s each on 16 vCPUs (AMD EPYC, Intel Xeon).", "r²SCAN single point, 6 runs (81 to 83 atoms): 6 to 10 s each on 16 vCPUs (AMD EPYC, Intel Xeon).", "HSE06 single point, 6 runs (81 to 83 atoms): 14 to 26 s each on 16 vCPUs (AMD EPYC, Intel Xeon)."]}